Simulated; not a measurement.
{"formula": "Cs4GeO4", "space_group": "P-1", "property": "Bader charges", "method": {"name": "r²SCAN, with Bader's analysis of the density", "program": "our DFT code", "known_error": "In our tests on over 100 crystals, our DFT code's and VASP's mean charges of an element differed by 0.01 e in the median, and by about 0.3 e at most, in perchlorates, where our DFT code's match a calculation with all the electrons."}, "notes": ["A Bader charge is not an oxidation state: in a salt it's usually smaller, and in an alloy it also counts how the atoms share the space.", "Our own script averages the atoms' charges, and gives any maximum of the density on a bond between two like atoms of a non-metal or metalloid to those atoms.", "The remaining notes are on the crystal's structure and ground state.", "The gap in r²SCAN is typically 20 to 30% too narrow, by our tests."], "caution": "The crystal's structure or ground state is in some doubt; see the notes after the results.", "values": {"mean_charges_e": {"Cs": 0.82, "Ge": 2.32, "O": -1.4}, "mean_basin_volumes_Å3": {"Cs": 34.8, "Ge": 8.3, "O": 18.3}}, "structure": {"cell": {"a": 7.012, "b": 6.992, "c": 10.274, "alpha": 77.85, "beta": 74.27, "gamma": 68.23}, "sites": [["Cs", "2i", 0.131, 0.1952, 0.3641], ["Cs", "2i", 0.1147, 0.8048, 0.1397], ["Cs", "2i", 0.3122, 0.298, -0.0135], ["Cs", "2i", 0.3952, 0.2937, 0.6023], ["Ge", "2i", 0.3284, 0.7815, 0.758], ["O", "2i", 0.1051, 0.7189, 0.8618], ["O", "2i", 0.2571, 0.9146, 0.6008], ["O", "2i", 0.3747, 0.9577, 0.8387], ["O", "2i", 0.4454, 0.4439, 0.2667]], "relaxed_in": "r²SCAN", "starting_structure": "a guess, made by putting other elements into another crystal's structure, and relaxing or resizing it with learned potentials"}, "ground_state": {"method": "r²SCAN", "program": "our DFT code", "energy_above_hull_meV_per_atom": 0, "magnetic_order": "none"}, "notes_on_the_results": {"notes": ["The remaining notes are on the crystal's structure and ground state.", "The crystal's relaxation moved far from the starting structure."]}, "run_times": {"this_property": ["Our DFT code, r²SCAN single point with Bader charges (18 atoms, 108 k-points): 26 s on 16 vCPUs (Intel Xeon)."]}}